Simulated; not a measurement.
{"formula": "RaAgTeF", "space_group": "P4/nmm", "property": "Bader charges", "method": {"name": "r²SCAN+rVV10, with Bader's analysis of the density", "program": "our DFT code", "known_error": "In our tests on over 100 crystals, our DFT code's and VASP's mean charges of an element differed by 0.01 e in the median, and by about 0.3 e at most, in perchlorates, where our DFT code's match a calculation with all the electrons."}, "notes": ["A Bader charge is not an oxidation state: in a salt it's usually smaller, and in an alloy it also counts how the atoms share the space.", "Our own script averages the atoms' charges, and gives any maximum of the density on a bond between two like atoms of a non-metal or metalloid to those atoms.", "The values leave out spin–orbit coupling.", "The remaining notes are on the crystal's structure and ground state.", "Nearly all the compounds of Ra from which the hull is built are copies of like elements' compounds, so a missing competing phase is likelier than usual.", "r²SCAN+rVV10 puts Cu's and Ag's filled d levels too high, so such a compound's gap is typically 0.6 to 1.1 eV too narrow, and can close.", "With spin–orbit coupling a gap in r²SCAN+rVV10 is usually too narrow, so it needn't be nearer the real one than the gap without."], "structure": {"origin_choice": 2, "cell": {"a": 4.636, "c": 9.615}, "sites": [["Ag", "2a", 0.75, 0.25, 0], ["Ra", "2c", 0.25, 0.25, 0.3491], ["Te", "2c", 0.25, 0.25, 0.8204], ["F", "2b", 0.75, 0.25, 0.5]], "relaxed_in": "r²SCAN+rVV10", "starting_structure": "a guess, made by putting other elements into another crystal's structure, with its cell estimated from like compounds, by learned potentials and a fit to DFT's volumes"}, "values": {"mean_charges_e": {"Ag": 0.12, "Ra": 1.6, "Te": -0.84, "F": -0.88}, "mean_basin_volumes_Å3": {"Ag": 21.9, "Ra": 28.8, "Te": 37.3, "F": 15.3}}, "ground_state": {"method": "r²SCAN+rVV10", "program": "our DFT code", "energy_above_hull_meV_per_atom": 0, "magnetic_order": "none"}, "run_times": {"this_property": ["Our DFT code, r²SCAN+rVV10 single point with Bader charges (8 atoms, 192 k-points): 21 s on 4 vCPUs (AMD EPYC)."]}}